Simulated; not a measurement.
{"series": "Adsorption of SiCl4 on H-ended Si, beyond DFT", "what_changes": "the face", "about": "These values are gathered from the members' own records, and the series may have further members that aren't given here. A pair of members is compared in the methods that have both. The methods disagree on it if two put it in opposite orders, each by more than any stated margin, and it's otherwise too close to tell if one is within that margin. Signs are counted likewise. A percentage is null where the mean size is within the margin. Agreement between methods doesn't show that they're right.", "quantities": [{"quantity": "adsorption energy, in eV", "methods_and_checks": ["Plane-wave PAW DFT, with one adsorbate in a periodic slab's cell. A learned potential proposed the poses, r²SCAN+rVV10 relaxed the best, and the other functionals took its lowest structure, which they relaxed again on metals and left as it was elsewhere, so another form may be lower in them. Each value is for the lowest structure found in which the adsorbate stays whole, counted from the clean slab and the free adsorbate, and is negative for binding. A member that reacted in every start, or in effect in its lowest structure, is missing. Reactions weren't searched for and no barrier was calculated, so a member with no remark on a lower product may be only metastable too. Members can also differ in their cell, as each one's coverage shows, and unlike surfaces in their slab's thickness and in how fully they're ended. The methods beyond DFT are single points on r²SCAN+rVV10's structures. The RPA takes the whole slab and PBEsol's orbitals, and rSE adds renormalised single excitations. A CCSD(T)-corrected value is RPA+rSE's on the slab, or failing that r²SCAN+rVV10's, plus CCSD(T)'s difference from it on a capped cluster."], "members": [{"member": "Si(100)-(2×1), with one H on each dimer atom", "note": "0.8 per nm²; no bond to the surface; in r²SCAN+rVV10 its class is unchecked against measurements; in CCSD(T) its class is unchecked against measurements", "CCSD(T)-corrected": -0.32, "RPA+rSE": -0.32, "RPA": -0.25, "r²SCAN+rVV10": -0.3, "rev-vdW-DF2": -0.3, "RPBE-D3": -0.29, "HSE06-D3": -0.46, "ωB97M-V": -0.4}, {"member": "Si(110), with one H on each top Si atom", "note": "0.8 per nm²; no bond to the surface; in r²SCAN+rVV10 its class is unchecked against measurements; in CCSD(T) its class is unchecked against measurements", "CCSD(T)-corrected": -0.3, "RPA+rSE": -0.29, "RPA": -0.25, "r²SCAN+rVV10": -0.3, "rev-vdW-DF2": -0.3, "RPBE-D3": -0.3, "HSE06-D3": -0.42, "ωB97M-V": -0.37}, {"member": "Si(111), with one H on each top Si atom", "note": "0.9 per nm²; no bond to the surface; in r²SCAN+rVV10 its class is unchecked against measurements; in CCSD(T) its class is unchecked against measurements", "CCSD(T)-corrected": -0.28, "RPA+rSE": -0.27, "RPA": -0.23, "r²SCAN+rVV10": -0.26, "rev-vdW-DF2": -0.28, "RPBE-D3": -0.29, "HSE06-D3": -0.41, "ωB97M-V": -0.34}], "agreement": {"margin": 0.05, "all methods": {"on_each_member's_sign": {"agree": 3, "disagree": 0}, "on_each_pair's_order": {"agree": 0, "disagree": 0, "too_close_to_tell": 3}}, "RPA+rSE against CCSD(T)-corrected": {"on_each_member's_sign": {"agree": 3, "disagree": 0}, "on_each_pair's_order": {"agree": 0, "disagree": 0, "too_close_to_tell": 3}, "mean_difference": 0.00667, "mean_absolute_difference_as_percent_of_the_mean_size": 2.2, "mean_absolute_difference_in_changes_between_members_as_percent_of_their_mean_size": null}, "RPA against CCSD(T)-corrected": {"on_each_member's_sign": {"agree": 3, "disagree": 0}, "on_each_pair's_order": {"agree": 0, "disagree": 0, "too_close_to_tell": 3}, "mean_difference": 0.0567, "mean_absolute_difference_as_percent_of_the_mean_size": 18.9, "mean_absolute_difference_in_changes_between_members_as_percent_of_their_mean_size": null}, "r²SCAN+rVV10 against CCSD(T)-corrected": {"on_each_member's_sign": {"agree": 3, "disagree": 0}, "on_each_pair's_order": {"agree": 0, "disagree": 0, "too_close_to_tell": 3}, "mean_difference": 0.0133, "mean_absolute_difference_as_percent_of_the_mean_size": 4.4, "mean_absolute_difference_in_changes_between_members_as_percent_of_their_mean_size": null}, "rev-vdW-DF2 against CCSD(T)-corrected": {"on_each_member's_sign": {"agree": 3, "disagree": 0}, "on_each_pair's_order": {"agree": 0, "disagree": 0, "too_close_to_tell": 3}, "mean_difference": 0.00667, "mean_absolute_difference_as_percent_of_the_mean_size": 2.2, "mean_absolute_difference_in_changes_between_members_as_percent_of_their_mean_size": null}, "RPBE-D3 against CCSD(T)-corrected": {"on_each_member's_sign": {"agree": 3, "disagree": 0}, "on_each_pair's_order": {"agree": 0, "disagree": 0, "too_close_to_tell": 3}, "mean_difference": 0.00667, "mean_absolute_difference_as_percent_of_the_mean_size": 4.4, "mean_absolute_difference_in_changes_between_members_as_percent_of_their_mean_size": null}, "HSE06-D3 against CCSD(T)-corrected": {"on_each_member's_sign": {"agree": 3, "disagree": 0}, "on_each_pair's_order": {"agree": 0, "disagree": 0, "too_close_to_tell": 3}, "mean_difference": -0.13, "mean_absolute_difference_as_percent_of_the_mean_size": 43.3, "mean_absolute_difference_in_changes_between_members_as_percent_of_their_mean_size": null}, "ωB97M-V against CCSD(T)-corrected": {"on_each_member's_sign": {"agree": 3, "disagree": 0}, "on_each_pair's_order": {"agree": 0, "disagree": 0, "too_close_to_tell": 3}, "mean_difference": -0.07, "mean_absolute_difference_as_percent_of_the_mean_size": 23.3, "mean_absolute_difference_in_changes_between_members_as_percent_of_their_mean_size": null}}}]}